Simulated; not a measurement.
{"reaction": "WCl5 + In(CH3)3 → W(CH3)Cl4 + In(CH3)2Cl", "what": "Exchange of ligands in the gas: Cl on W changes places with CH3 on the In of In(CH3)3.", "about": "One reaction of two uncharged molecules in the gas. The first is a precursor for atomic layer or chemical vapour deposition, a fragment of one or the product of its earlier exchanges, and the other a co-reactant, etchant, by-product or radical that it may meet. Such reactions run where doses overlap, and are only analogues of those on a surface. The reaction was listed by rule, so the same pair may react faster in another way, and its molecules may never have been made. Each is taken as a monomer, though some, such as BH3 and many of Al's, dimerise. Formulas show which atoms are joined, and no multiple bonds.", "method": {"program": "PySCF 2.15.1, in Gaussian basis sets with density fitting. Elements beyond Kr have scalar-relativistic core potentials, and lighter ones no relativity.", "search": "The learned potential OrbMol-v2 searched each molecule's shapes, conformers and spins. It sought the path from random guesses with the bonds half made, and by drawing the free molecules together, and followed each saddle down on both sides. Isomers of one complex are taken to interconvert freely.", "structures": "The lowest few forms of each molecule and the lowest path's saddles were relaxed in ωB97X-D3(BJ), in def2-TZVP with def2-SVP on C and H. So were that path's intermediates, and the reactants' complex and the deepest one where the potential binds them by over 34 kJ/mol, in one whole spin. That functional also gave the harmonic vibrations (by finite differences), the dipoles, the Mayer bond orders and the Hirshfeld charges, whose free atoms are spherical, spin-restricted Hartree–Fock ones. A structure that is marked as repeated is ωB97X-V's instead, as are its vibrations.", "energies": "Single points on those structures in def2-TZVPD, with no counterpoise correction. ωB97M-V is the main method, and each molecule has the spin that is lowest in it. Open shells are unrestricted, and so is a singlet saddle, pair's complex or molecule with a partly filled d shell, where ωB97X-D3(BJ) finds that lower. Those states were tested for stability only in that functional, from which the others start. The d⁰ molecules of Cr, Ru and Os were tested too, unless a doubt says otherwise, but are taken as open shells only where all four functionals prefer that by 8 kJ/mol or more, since exact exchange favours it. Other singlet molecules are restricted and untested. r²SCAN has no exact exchange, and usually puts barriers too low. Spin–orbit coupling is left out, but for the levels of free O, OH and halogen atoms, which are from separate first-order PBE0 runs in our DFT code.", "CCSD(T)": "On restricted Hartree–Fock orbitals with a frozen core, in def2-TZVPP, plus MP2's change on going to def2-QZVPP. It isn't extrapolated to a complete basis. Transition metals' outer s and p shells, and the d shells of Ga to Br and In to I, are correlated in these valence bases with no counterpoise correction, which overbinds their saddles and complexes (by up to 26 kJ/mol, or 39%, in a few tests in MP2).", "thermal_terms": "Ideal gases at 1 bar, of rigid rotors with unscaled harmonic vibrations, each in one conformer. The entropy of modes under about 100 cm⁻¹ is damped by Grimme's formula. All the methods share these terms.", "rates": "Transition-state theory from the free reactants over each saddle, with Eckart's tunnelling. That is in series with their meeting, as hard spheres 5 Å across, and with the products' parting, by detailed balance with such a meeting (or for a single product, with its falling apart at kT/h). They're forward rates, in the limit of high pressure, with any complex in a steady state. An error of 10 kJ/mol changes one eightfold at 300 °C. The shared entropies' error can be tenfold too, and isn't in the spread."}, "known_errors": ["Against measurements on small molecules, ωB97M-V missed three of our five marks. Its reaction enthalpies are off by 7 kJ/mol on average (8%) in 27 cases with no transition metal, which passed, and by 20 (24%) in 14 with one, which missed. Its 16 rates of abstraction are off threefold on average, which passed. Its 12 other rates are off twentyfold, and their changes between like cases by 106%, which missed. The worst are its only two of transition metals: Ti(NMe2)4 with NH3 is ten million times too slow, for no known reason, and Fe(CO)4 with H2, which changes spin, 20,000 times too fast. Its 20 activation energies are off by 7 kJ/mol (42%), which missed. In that order CCSD(T), which lacks that Ti case, is off by 6%, 16%, elevenfold, eightfold and 21%. Four more cases have no calculated rate. Nearly all the rates are of silanes and germanes, and none is of Mo, W, Ru, Rh or Ir, nor of an exchange between centres, a silylation, an addition to an oxo or a transfer of O.", "In 47 random cases with a rate, most of them small, a separate search from other random starts gave one over ten times higher in 1 (2%), by 300,000 times, and over ten times lower in 2.", "DFT refines only the potential's lowest saddle for a stage, unless that fails. "], "molecules": {"WCl5": {"spin": "doublet", "reacting_bonds": ["W–Cl 2.30 Å, order 1.10"], "charges_e": ["W +0.51"], "dipole_D": 0.77, "symmetry_number": 6}, "In(CH3)3": {"spin": "singlet", "reacting_bonds": ["In–C 2.15 Å, order 1.03"], "charges_e": ["In +0.60"], "dipole_D": 0.01, "symmetry_number": 6}, "W(CH3)Cl4": {"spin": "doublet", "reacting_bonds": ["W–C 2.07 Å, order 1.13"], "charges_e": ["W +0.53"], "dipole_D": 1.45, "symmetry_number": 2}, "In(CH3)2Cl": {"spin": "singlet", "reacting_bonds": ["In–Cl 2.36 Å, order 0.92"], "charges_e": ["In +0.62"], "dipole_D": 3.84, "symmetry_number": 2}}, "reaction_enthalpy_at_298_K_kJ_mol": {"ωB97M-V": -73.6, "PW6B95-D3(BJ)": -69.7, "PBE0-D3(BJ)": -70.9, "r²SCAN-D4": -70.5, "CCSD(T)": -70.9, "range": "3.9 kJ/mol, 5% of their mean size", "signs": "agree"}, "of_which_zero_point_kJ_mol": 3.8, "reaction_entropy_at_298_K_J_mol_K": -1.5, "ωB97M-V_reaction_free_energy_at_1_bar_kJ_mol": {"100 °C": -73.5, "200 °C": -74.1, "300 °C": -74.7, "400 °C": -75.4}, "paths": [{"whole_spin": "doublet", "tries": 64, "path": "The lowest found. A lower one may exist.", "stages": [{"no_saddle_in_DFT": "On the potential the free reactants can fall together into the products' complex with no barrier. ωB97X-D3(BJ) single points at 20 places on that approach, from +9 to -135 kJ/mol over those molecules in their lowest spins, rise by 8 kJ/mol, so there may be a barrier of up to about that, but a search from their top found no saddle of this reaction."}], "lowest_complexes_found": [{"what": "the products' complex", "enthalpy_over_the_free_reactants_at_298_K_kJ_mol": {"ωB97M-V": -156.8, "PW6B95-D3(BJ)": -150.8, "PBE0-D3(BJ)": -146.4, "r²SCAN-D4": -141.4, "range": "15.4 kJ/mol, 10% of their mean size", "signs": "agree"}, "entropy_at_298_K_J_mol_K": -185.7, "parting": ["W–Cl 2.51 Å, order 0.61", "In–C 3.73 Å, order 0.00"], "forming": ["W–C 2.13 Å, order 1.12", "In–Cl 2.56 Å, order 0.45"], "other_bonds_between_the_two": ["Cl–In 2.57 Å, order 0.42"], "charge_on_the_first_reactants_atoms_e": -0.15, "spin_on_them": 1.0}]}], "rates": {"no_saddle": "The methods enter only by the reaction's free energy, so their agreement says nothing of the rate's error.", "°C": [100, 200, 300, 400], "log10_rate_constant_cm3_per_molecule_and_s": {"hard spheres": [-9.7, -9.6, -9.6, -9.6]}, "ωB97M-V_log10_chance_per_collision": [0.0, 0.0, 0.0, 0.0], "ωB97M-V_limited_at_300_°C_by": "the reactants' meeting, so this is only a ceiling, and the need to line up can make the real rate far lower"}, "doubts": ["An open 5d shell has strong spin–orbit coupling, which is left out, and can move these energies by tens of kJ/mol.", "Some of these results are doubtful; see the notes after them."], "notes_on_the_results": {"doubts": ["A stage of the doublet path has no saddle in DFT, and its rate takes that stage to be no bottleneck."]}, "run_times": ["search over shapes, conformers and spins, with the learned potential OrbMol-v2, 4 runs (6 to 13 atoms): 17 to 28 s each on 4 vCPUs (AMD EPYC).", "ωB97X-D3(BJ) relaxations and vibrations, and single points in four functionals, in PySCF (6 atoms): 1,793 s on 16 vCPUs (AMD EPYC).", "ωB97X-D3(BJ) relaxations and vibrations, and single points in four functionals, in PySCF, 2 runs (10 to 13 atoms): 224 to 356 s each on 4 vCPUs (AMD EPYC).", "ωB97X-D3(BJ) relaxations and vibrations, and single points in four functionals, in PySCF (9 atoms): 892 s on 8 vCPUs (Intel Xeon).", "search for a reaction's path, with the learned potential OrbMol-v2 (19 atoms): 492 s on 16 vCPUs (Intel Xeon).", "ωB97X-D3(BJ) single points along a path, and a saddle search from its top, in PySCF (19 atoms): 23,652 s on 16 vCPUs (AMD EPYC).", "ωB97X-D3(BJ) relaxation of a complex, its vibrations, and single points in four functionals, in PySCF, 2 runs (19 atoms): 6,309 to 6,909 s each on 16 vCPUs (AMD EPYC, Intel Xeon).", "ωB97X-V relaxation of a complex, its vibrations, and single points in four functionals, in PySCF (19 atoms): 7,816 s on 32 vCPUs (AMD EPYC).", "CCSD(T) in a triple-zeta basis, and MP2 in that and a quadruple-zeta one, in PySCF, 2 runs (6 to 9 atoms): 5,439 to 10,838 s each on 16 vCPUs (AMD EPYC).", "CCSD(T) in a triple-zeta basis, and MP2 in that and a quadruple-zeta one, in PySCF, 2 runs (10 to 13 atoms): 387 to 517 s each on 8 vCPUs (AMD EPYC)."]}